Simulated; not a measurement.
{"subject": "Diffusion of O as an interstitial along the Σ3 (111)[1-10] symmetric tilt boundary of NiAl (CsCl type)", "series": ["Interstitials diffusing along the Σ3 (111)[1-10] symmetric tilt boundary of NiAl (CsCl type), in which the moving element changes", "Diffusion of O as an interstitial along grain boundaries of NiAl (CsCl type), in which the boundary changes"], "method": "Plane-wave PAW r²SCAN, at a cutoff of 540 eV, with no spin–orbit coupling, zero-point energy, tunnelling or entropy. The periodic cell has 128 sites and one defect, 8.1 Å from its images. Its size is fixed, as are the atoms at its second boundary, 13.6 Å away. The perfect crystal's cell has 128 sites, and meshes that are about as dense. A learned potential proposed the defect's forms and the hops between them, some of several atoms at once, within about 4.5 Å of the boundary. An optimiser of ours then relaxed on r²SCAN's forces the forms that might be lowest, and the forms and saddles of the lowest routes, aiming at 0.03 eV/Å, on 6 k-points and with a Gaussian smearing of 0.25 eV. Those runs had no spin. Hops in which atoms pass from site to site in a ring round the cell, or that take an antisite about half its width from the rest of the defect, were left out. Each relaxed hop was traced from end to end, in steps that move no atom by more than about 1 Å, so a short one may have no points but its ends and its top. No frequencies were calculated. Each energy is a single point on 35 k-points, with a search for lower electronic states, extrapolated from a smearing of 0.15 eV. There the program solves a few k-points and interpolates to the rest, and the search's trials take a coarser mesh. The other methods are such single points on r²SCAN's deciding structures, on 35 k-points, scaled to their own volume of NiAl: PBEsol (510 eV, lengths × 0.9993) and RPBE (510 eV, lengths × 1.0186). Lengths, charges and moments are r²SCAN's. A route is a chain of hops that carries O on without end, at least partly along the named direction, and its migration barrier is its highest point over that defect's lowest form. Each migration barrier counts from the lowest state in its own cell, so where the boundary binds the mover it can have a higher one than the crystal and still carry more.", "known_errors": "In random cases without a gap, a second search, twice as hard and on another potential, changed the easiest direction's value by 0.03 eV on average (2% of the mean value), and by over 0.1 eV in 4 of 32, and the other direction's by 0.02 eV on average (1% of the mean value), and by over 0.1 eV in 3 of 32. In tests, mostly of metals' grain boundaries, a new search in a cell of about twice the area changed the easiest direction's value by 0.15 eV on average (8% of the mean value), and by over 0.1 eV in 7 of 12, and the other direction's by 0.13 eV on average (6% of the mean value), and by over 0.1 eV in 3 of 11. One ordered boundary or interface at 0 K isn't a real one, which is more disordered and has many routes.", "lab_check": "Too few measurements could be compared to pass or fail our migration barriers in conducting compounds. The mean error of r²SCAN was 1.56 eV for 3 loosely measured activation energies of guests in films of TiN (205% of their size, with all of ours too high). Such measurements disagree widely, and a film may have open gaps between its grains.", "clean_boundary": {"method": "r²SCAN", "crystal": "CsCl type", "sigma": 3, "disorientation_deg": 60.0, "energy_J_m2": 0.834, "excess_volume_A": 0.34, "roomiest_hole_radius_A": 1.94, "roomiest_hole_radius_in_the_bulk_A": 1.6, "repeat_in_coincidence_cells": 1, "found_by": "A search of 665 trials on interatomic potentials, ranked by the learned PET-MAD, varied the grains' slide, the boundary's number of atoms and its repeat, at the crystal's composition. r²SCAN relaxed the lowest candidates, and this is the lowest of those that ended soundly, or the simplest that ties with it."}, "in_the_perfect_crystal": [{"defect": "O as an interstitial", "searched": {"PET-MAD": {"starts": 19, "forms": 1, "paths": 5}, "r²SCAN": {"forms": 2, "paths": 1, "further_tops_looked_at": 1}}, "forms": [{"form": "A", "O": {"neighbours_A": {"Al": [1.77, 1.77], "Ni": [1.92, 1.92]}, "next_atom_beyond_those_A": 2.62, "Voronoi_volume_A3": 8.4, "Bader_charge_e": -1.6}, "over_the_lowest_form_eV": {"r²SCAN": 0.0}}, {"form": "B", "O": {"neighbours_A": {"Al": [1.73, 1.73], "Ni": [2.14, 2.14, 2.23, 2.23]}, "next_atom_beyond_those_A": 3.18, "Voronoi_volume_A3": 8.2, "Bader_charge_e": -1.6}, "over_the_lowest_form_eV": {"r²SCAN": 0.06}}], "main_hops": [{"hop": 1, "between_forms": ["B", "B"], "atoms_that_move_A": [["O", 2.03]], "O_at_the_top": {"neighbours_A": {"Al": [1.73, 1.73], "Ni": [2.14, 2.14, 2.23, 2.23]}, "next_atom_beyond_those_A": 3.18, "Voronoi_volume_A3": 8.2, "Bader_charge_e": -1.6}, "top": "Its higher end, as no barrier was found between the two.", "top_over_its_two_ends_eV": {"r²SCAN": [0.0, 0.0]}, "top_over_the_lowest_form_eV": {"r²SCAN": 0.06}}], "lowest_route_in_any_direction": {"hops_in_a_repeat": 2, "repeat_A": 2.86, "highest_hop": 1, "migration_barrier_eV": {"r²SCAN": 0.06, "PBEsol": 0.15, "RPBE": 0.09}}}], "at_the_boundary": [{"defect": "O as an interstitial", "searched": {"PET-MAD": {"starts": 47, "forms": 6, "paths": 45}, "r²SCAN": {"forms": 1, "paths": 5, "further_tops_looked_at": 2}}, "forms": [{"form": "A", "O": {"height_A": 0.0, "neighbours_A": {"Al": [1.86, 1.97, 1.97], "Ni": [2.01, 2.01]}, "next_atom_beyond_those_A": 2.72, "Voronoi_volume_A3": 9.0, "Bader_charge_e": -1.65}, "over_the_lowest_form_eV": {"r²SCAN": 0.0}}], "main_hops": [{"hop": 1, "between_forms": ["A", "A"], "atoms_that_move_A": [["O", 0.86]], "O_at_the_top": {"height_A": 0.0, "neighbours_A": {"Al": [1.96, 1.96, 2.15, 2.16], "Ni": [2.0, 2.0]}, "next_atom_beyond_those_A": 3.17, "Voronoi_volume_A3": 8.8, "Bader_charge_e": -1.7}, "top_over_its_two_ends_eV": {"r²SCAN": [0.18, 0.18]}, "top_over_the_lowest_form_eV": {"r²SCAN": 0.18}}, {"hop": 2, "between_forms": ["A", "A"], "atoms_that_move_A": [["O", 1.22]], "O_at_the_top": {"height_A": 0.01, "neighbours_A": {"Al": [1.81, 1.89, 1.89]}, "next_atom_beyond_those_A": 2.47, "Voronoi_volume_A3": 9.4, "Bader_charge_e": -1.69}, "top_over_its_two_ends_eV": {"r²SCAN": [0.3, 0.3]}, "top_over_the_lowest_form_eV": {"r²SCAN": 0.3}}, {"hop": 3, "between_forms": ["A", "A"], "atoms_that_move_A": [["O", 2.79]], "O_at_the_top": {"height_A": 1.14, "neighbours_A": {"Al": [1.8, 2.03, 2.03], "Ni": [1.93, 2.0]}, "next_atom_beyond_those_A": 2.79, "Voronoi_volume_A3": 9.0, "Bader_charge_e": -1.64}, "top_over_its_two_ends_eV": {"r²SCAN": [0.93, 0.93]}, "top_over_the_lowest_form_eV": {"r²SCAN": 0.93}}], "lowest_route_along_[1-10]": {"hops_in_a_repeat": 3, "repeat_A": {"[1-10]": 2.03, "[11-2]": 3.51}, "highest_hop": 3, "migration_barrier_eV": {"r²SCAN": 0.93, "PBEsol": 0.88, "RPBE": 0.82}}, "lowest_route_along_[11-2]": {"hops_in_a_repeat": 3, "repeat_A": {"[1-10]": 2.03, "[11-2]": 3.51}, "highest_hop": 3, "migration_barrier_eV": {"r²SCAN": 0.93, "PBEsol": 0.88, "RPBE": 0.82}}}], "result": {"in the perfect crystal": {"migration_barrier_eV": {"r²SCAN": 0.06, "PBEsol": 0.15, "RPBE": 0.09}}, "along [1-10]": {"migration_barrier_eV": {"r²SCAN": 0.93, "PBEsol": 0.88, "RPBE": 0.82}}, "along [11-2]": {"migration_barrier_eV": {"r²SCAN": 0.93, "PBEsol": 0.88, "RPBE": 0.82}}, "segregation_energy_eV_negative_if_bound": {"r²SCAN": -1.41, "PBEsol": -1.32, "RPBE": -1.2}, "easiest_top_over_the_lowest_state_in_the_perfect_crystal_eV": {"r²SCAN": -0.48, "PBEsol": -0.44, "RPBE": -0.38}, "easiest_direction_less_the_perfect_crystal_eV": {"r²SCAN": 0.87, "PBEsol": 0.73, "RPBE": 0.73}, "agreement": "The methods agree on the sign. In r²SCAN, PBEsol and RPBE the migration barrier is higher along the boundary. They span 0.14 eV, or 16% of the largest.", "with_the_segregation_energy_counted": {"about": "That difference plus the segregation energy is the change in the activation energy of the flux that this defect carries, while it's dilute and in equilibrium with the perfect crystal. A strongly bound one soon fills its sites, and then gains less. Another defect may carry more.", "easiest_direction_less_the_perfect_crystal_eV": {"r²SCAN": -0.54, "PBEsol": -0.59, "RPBE": -0.47}, "agreement": "The methods agree on the sign. In r²SCAN, PBEsol and RPBE that flux has a lower activation energy along the boundary. They span 0.12 eV, or 20% of the largest."}, "log10_rates": {"about": "The common logarithm of (kT/h) exp(−E/kT), per second, with that migration barrier as E. The prefactor is assumed, and entropies and correlation are left out, so it may be off by a few powers of ten. It's for a defect that is already there.", "at_100_C": {"easiest direction": {"r²SCAN": 0.3, "PBEsol": 1.0, "RPBE": 1.8, "spread": 1.5}, "perfect crystal": {"r²SCAN": 12.1, "PBEsol": 10.9, "RPBE": 11.7, "spread": 1.2}}, "at_400_C": {"easiest direction": {"r²SCAN": 6.2, "PBEsol": 6.6, "RPBE": 7.0, "spread": 0.8}, "perfect crystal": {"r²SCAN": 12.7, "PBEsol": 12.0, "RPBE": 12.5, "spread": 0.7}}}}, "structures": {"of": "O as an interstitial, at the boundary, relaxed in r²SCAN", "cell_A": [[8.0999, 0.0, 0.0], [4.05, 7.0148, 0.0], [0.0, 0.0, 27.1272]], "boundary_at_z_A": 13.56, "symbols": "Al Ni Al Al Ni Al Ni Al Al Ni Al Ni Al Al Ni Al Ni Al Al Ni Ni Al Ni Al Ni Al Ni Al Ni Al Ni Al Ni Al Ni Al Ni Al Ni Al Ni Al Ni Al Ni Al Ni Ni Al Ni Al Ni Al Ni Al Ni Al Ni Al Ni Al Ni Al Ni Al Ni Al Ni Al Ni Al Ni Al Ni Ni Al Ni Al Ni Al Ni Al Ni Al Ni Al Ni Al Ni Al Ni Al Ni Al Ni Al Ni Al Ni Al Ni Ni Al Ni Al Ni Al Ni Al Ni Al Ni Al Ni Al Ni Al Ni Al Ni Al Ni Al Ni Al Ni Al Ni O", "lowest_form_A": [[1.01, 0.58, 0.0], [5.06, 2.92, 1.18], [3.04, 1.75, 1.76], [3.04, 1.75, 25.37], [5.06, 2.92, 25.95], [3.04, 4.09, 0.0], [7.09, 6.43, 1.18], [5.06, 5.26, 1.76], [5.06, 5.26, 25.37], [7.09, 6.43, 25.95], [5.06, 0.58, 0.0], [9.11, 2.92, 1.18], [7.09, 1.75, 1.76], [7.09, 1.75, 25.37], [9.11, 2.92, 25.95], [7.09, 4.09, 0.0], [11.14, 6.43, 1.18], [9.11, 5.26, 1.76], [9.11, 5.26, 25.37], [11.14, 6.43, 25.95], [1.01, 0.58, 2.58], [5.06, 2.92, 3.52], [3.04, 1.75, 4.29], [1.02, 0.58, 5.1], [5.06, 2.92, 5.97], [3.04, 1.75, 6.79], [1.01, 0.58, 7.57], [5.06, 2.92, 8.44], [3.04, 1.76, 9.31], [1.01, 0.59, 10.02], [5.06, 2.92, 11.0], [3.02, 1.78, 11.88], [0.97, 0.53, 12.36], [5.33, 2.89, 13.56], [0.97, 0.53, 14.77], [3.02, 1.78, 15.25], [5.06, 2.92, 16.12], [1.01, 0.59, 17.1], [3.04, 1.76, 17.81], [5.06, 2.92, 18.68], [1.01, 0.58, 19.55], [3.04, 1.75, 20.34], [5.06, 2.92, 21.16], [1.02, 0.58, 22.02], [3.04, 1.75, 22.84], [5.06, 2.92, 23.61], [1.01, 0.58, 24.55], [3.04, 4.09, 2.58], [7.09, 6.43, 3.52], [5.06, 5.26, 4.28], [3.04, 4.09, 5.1], [7.09, 6.44, 5.98], [5.07, 5.26, 6.76], [3.04, 4.09, 7.57], [7.09, 6.44, 8.45], [5.07, 5.26, 9.24], [3.05, 4.08, 10.03], [7.1, 6.46, 10.99], [5.12, 5.26, 11.76], [3.11, 4.24, 12.37], [7.1, 6.38, 13.56], [3.11, 4.24, 14.76], [5.12, 5.26, 15.36], [7.1, 6.46, 16.13], [3.05, 4.08, 17.1], [5.07, 5.26, 17.89], [7.09, 6.44, 18.68], [3.04, 4.09, 19.56], [5.07, 5.26, 20.36], [7.09, 6.44, 21.15], [3.04, 4.09, 22.02], [5.06, 5.26, 22.85], [7.09, 6.43, 23.6], [3.04, 4.09, 24.55], [5.06, 0.58, 2.58], [9.12, 2.92, 3.52], [7.09, 1.75, 4.28], [5.07, 0.59, 5.11], [9.12, 2.92, 5.96], [7.09, 1.76, 6.75], [5.07, 0.59, 7.58], [9.12, 2.92, 8.43], [7.08, 1.75, 9.19], [5.07, 0.59, 10.03], [9.11, 2.93, 10.91], [7.1, 1.73, 11.67], [5.08, 0.61, 12.38], [8.85, 2.76, 13.56], [5.08, 0.61, 14.75], [7.1, 1.73, 15.45], [9.11, 2.93, 16.21], [5.07, 0.59, 17.1], [7.08, 1.75, 17.93], [9.12, 2.92, 18.7], [5.07, 0.59, 19.54], [7.09, 1.76, 20.38], [9.12, 2.92, 21.16], [5.07, 0.59, 22.02], [7.09, 1.75, 22.85], [9.12, 2.92, 23.61], [5.06, 0.58, 24.55], [7.09, 4.09, 2.58], [11.14, 6.43, 3.52], [9.12, 5.26, 4.28], [7.09, 4.09, 5.11], [11.14, 6.43, 5.96], [9.12, 5.26, 6.77], [7.09, 4.1, 7.58], [11.14, 6.42, 8.43], [9.12, 5.26, 9.25], [7.08, 4.1, 10.01], [11.14, 6.4, 10.95], [9.12, 5.28, 11.77], [7.15, 4.08, 12.35], [11.14, 6.5, 13.56], [7.15, 4.08, 14.77], [9.12, 5.28, 15.36], [11.14, 6.4, 16.18], [7.08, 4.1, 17.11], [9.12, 5.26, 17.88], [11.14, 6.42, 18.7], [7.09, 4.1, 19.55], [9.12, 5.26, 20.36], [11.14, 6.43, 21.17], [7.09, 4.1, 22.02], [9.12, 5.26, 22.84], [11.14, 6.43, 23.61], [7.09, 4.09, 24.55], [2.61, 2.71, 13.56]], "top_of_the_easiest_route_A": [[1.01, 0.58, 0.0], [5.06, 2.92, 1.18], [3.04, 1.75, 1.76], [3.04, 1.75, 25.37], [5.06, 2.92, 25.95], [3.04, 4.09, 0.0], [7.09, 6.43, 1.18], [5.06, 5.26, 1.76], [5.06, 5.26, 25.37], [7.09, 6.43, 25.95], [5.06, 0.58, 0.0], [9.11, 2.92, 1.18], [7.09, 1.75, 1.76], [7.09, 1.75, 25.37], [9.11, 2.92, 25.95], [7.09, 4.09, 0.0], [11.14, 6.43, 1.18], [9.11, 5.26, 1.76], [9.11, 5.26, 25.37], [11.14, 6.43, 25.95], [1.01, 0.58, 2.58], [5.07, 2.92, 3.52], [3.05, 1.76, 4.28], [1.02, 0.59, 5.1], [5.07, 2.92, 5.95], [3.05, 1.76, 6.78], [1.03, 0.58, 7.55], [5.07, 2.93, 8.43], [3.05, 1.78, 9.31], [1.03, 0.55, 9.99], [5.04, 2.92, 10.96], [2.99, 1.85, 11.82], [0.98, 0.56, 12.36], [5.13, 2.89, 13.61], [1.0, 0.59, 14.76], [3.04, 1.74, 15.37], [5.05, 2.93, 16.19], [1.0, 0.58, 17.11], [3.02, 1.75, 17.89], [5.05, 2.92, 18.7], [1.0, 0.58, 19.56], [3.03, 1.75, 20.37], [5.05, 2.92, 21.17], [1.01, 0.58, 22.03], [3.03, 1.75, 22.85], [5.06, 2.92, 23.61], [1.01, 0.58, 24.55], [3.04, 4.09, 2.58], [7.1, 6.44, 3.52], [5.07, 5.26, 4.26], [3.04, 4.1, 5.09], [7.11, 6.44, 5.96], [5.08, 5.27, 6.72], [3.06, 4.1, 7.55], [7.12, 6.45, 8.44], [5.09, 5.28, 9.14], [3.1, 4.12, 10.01], [7.17, 6.48, 11.0], [5.2, 5.34, 11.62], [3.46, 4.34, 12.5], [7.09, 6.43, 13.57], [3.03, 4.09, 14.82], [5.04, 5.25, 15.28], [7.06, 6.41, 16.15], [3.03, 4.08, 17.14], [5.05, 5.25, 17.84], [7.07, 6.42, 18.69], [3.03, 4.09, 19.58], [5.06, 5.26, 20.36], [7.08, 6.42, 21.16], [3.03, 4.09, 22.03], [5.06, 5.26, 22.85], [7.08, 6.43, 23.61], [3.04, 4.09, 24.55], [5.06, 0.58, 2.57], [9.12, 2.93, 3.52], [7.09, 1.76, 4.28], [5.07, 0.59, 5.11], [9.13, 2.93, 5.96], [7.1, 1.76, 6.76], [5.09, 0.6, 7.59], [9.13, 2.93, 8.39], [7.09, 1.75, 9.24], [5.08, 0.6, 10.04], [8.93, 2.82, 10.75], [7.02, 1.72, 11.78], [5.02, 0.56, 12.4], [8.82, 2.76, 13.74], [5.06, 0.58, 14.77], [7.04, 1.73, 15.47], [9.12, 2.93, 16.19], [5.05, 0.58, 17.12], [7.08, 1.75, 17.94], [9.11, 2.92, 18.72], [5.05, 0.58, 19.56], [7.08, 1.75, 20.39], [9.11, 2.92, 21.18], [5.06, 0.58, 22.03], [7.08, 1.75, 22.85], [9.11, 2.92, 23.61], [5.06, 0.58, 24.55], [7.09, 4.09, 2.58], [11.14, 6.44, 3.52], [9.12, 5.27, 4.29], [7.1, 4.1, 5.1], [11.14, 6.44, 5.95], [9.12, 5.27, 6.78], [7.09, 4.11, 7.55], [11.14, 6.44, 8.43], [9.14, 5.26, 9.31], [7.06, 4.12, 9.99], [11.12, 6.41, 10.96], [9.17, 5.17, 11.82], [7.05, 4.08, 12.36], [11.14, 6.51, 13.61], [7.09, 4.08, 14.76], [9.1, 5.26, 15.37], [11.14, 6.42, 16.19], [7.08, 4.08, 17.11], [9.1, 5.25, 17.89], [11.13, 6.42, 18.7], [7.08, 4.08, 19.56], [9.1, 5.26, 20.37], [11.13, 6.42, 21.17], [7.08, 4.09, 22.03], [9.11, 5.26, 22.85], [11.14, 6.43, 23.61], [7.09, 4.09, 24.55], [1.79, 3.37, 12.42]]}, "run_times": ["search for forms and paths on the learned potential PET-MAD, 2 runs (129 atoms): 30 to 1,011 s each on 16 vCPUs (AMD EPYC).", "r²SCAN relaxations of forms, paths and saddles in the DFT code, 10 runs (129 atoms): 277 to 1,700 s each on 8 vCPUs (AMD EPYC, AMD EPYC 9755, Intel Xeon).", "search for forms and paths on the learned potential PET-MAD, 10 runs (129 atoms): 2 to 426 s each on 8 vCPUs (AMD EPYC, Intel Xeon).", "r²SCAN relaxations of forms, paths and saddles in the DFT code, 2 runs (129 atoms): 12 to 20 s each on one H100.", "force constants on the learned potential PET-MAD, from which DFT's optimiser starts (129 atoms): 33 s on 8 vCPUs (Intel Xeon).", "r²SCAN single point, with a search for lower electronic states, in the DFT code, 6 runs (128 to 129 atoms): 263 to 1,137 s each on 16 vCPUs (AMD EPYC, AMD EPYC 9755, Intel Xeon).", "r²SCAN single point, with a search for lower electronic states, in the DFT code (129 atoms): 40 s on one H100.", "PBEsol stresses of the perfect crystal, for its lattice, in the DFT code (2 atoms): 5 s on 16 vCPUs (AMD EPYC).", "PBEsol single point, with a search for lower electronic states, in the DFT code, 4 runs (128 to 129 atoms): 84 to 501 s each on 16 vCPUs (AMD EPYC, Intel Xeon, Intel Xeon 6975P-C).", "PBEsol single point, with a search for lower electronic states, in the DFT code (129 atoms): 25 s on one H100.", "RPBE stresses of the perfect crystal, for its lattice, in the DFT code (2 atoms): 7 s on 16 vCPUs (AMD EPYC).", "RPBE single point, with a search for lower electronic states, in the DFT code, 4 runs (128 to 129 atoms): 108 to 534 s each on 16 vCPUs (AMD EPYC, AMD EPYC 9R45, Intel Xeon, Intel Xeon Platinum 8488C).", "RPBE single point, with a search for lower electronic states, in the DFT code (129 atoms): 25 s on one H100.", "r²SCAN single point, with a search for lower electronic states, in the DFT code (128 atoms): 32 s on one H200.", "PBEsol single point, with a search for lower electronic states, in the DFT code (128 atoms): 19 s on one H200.", "RPBE single point, with a search for lower electronic states, in the DFT code (128 atoms): 20 s on one H200."]}